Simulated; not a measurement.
{"formula": "Sr6Ta2O11", "space_group": "P1", "property": "orbital make-up of the electronic states", "method": {"name": "r²SCAN, with Löwdin's projections of the states", "program": "our DFT code", "known_error": "In our tests on 61 crystals, our DFT code and VASP agreed within 0.05 eV on a centre and 1 point on a share nine times in ten, but another choice of orbitals often changes a share by 10 to 60% of itself, and typically moves a centre by 0.1 eV, or by 0.3 for an early metal's d and 0.7 for a metal's p."}, "notes": ["Our DFT code projects the states on free atoms' orbitals, made orthogonal by Löwdin's method, and our own script averages over energy, so counts and shares are approximate.", "A shell's centre is the mean energy of the middle 80% of its filled states, over all its element's atoms, and its marks are the means around their 10% and 90% points. Its count includes its share of the bonds, so a formally empty shell has one too.", "What a shell has below the lowest energy that is counted, as in the 2s bands of N, O and F, is left out, so its count can be short.", "Energies are from the valence-band top, and states are counted down to −12 eV. A shell may have gaps between its marks, so its centre is a mean and needn't be a level. Weight in a distant band can pull a mark far out, and the centre too.", "The shares of the highest filled and the lowest empty state are means over any states that are degenerate with them. Those within 0.3 eV can differ, since a flatter band nearby can outweigh that state.", "The empty d shell of Sr is projected on for the shares, and not for the counts.", "The d shell of Sr is wide enough to take in part of the neighbours' states, so its weight in the filled states can be too high.", "These states are calculated without spin–orbit coupling, which would split Ta 5d.", "The remaining notes are on the crystal's structure and ground state.", "In a wide-gap oxide of Ti, V, Nb, Ta, Mo or W, the gap in r²SCAN is typically 0 to 15% below the measured edge of absorption, by our tests."], "caution": "Some of these results are doubtful; see the notes after them.", "structure": {"cell": {"a": 5.954, "b": 5.966, "c": 19.298, "alpha": 81.73, "beta": 82.44, "gamma": 60.07}, "sites": [["Sr", "1a", 0, 0, 0], ["Sr", "1a", 0.0256, 0.0806, 0.8167], ["Sr", "1a", 0.1771, 0.2619, 0.4031], ["Sr", "1a", 0.227, 0.3584, 0.2198], ["Sr", "1a", 0.3083, 0.3153, 0.031], ["Sr", "1a", 0.3883, 0.4431, 0.6894], ["Sr", "1a", 0.4731, 0.588, 0.5004], ["Sr", "1a", 0.5251, 0.634, 0.318], ["Sr", "1a", 0.6629, 0.7177, 0.9021], ["Sr", "1a", 0.6915, 0.7953, 0.7196], ["Sr", "1a", 0.8275, 0.8898, 0.53], ["Sr", "1a", 0.8763, 0.0434, 0.1891], ["Ta", "1a", 0.0281, 0.2448, 0.6099], ["Ta", "1a", 0.3413, 0.3997, 0.8602], ["Ta", "1a", 0.6735, 0.6795, 0.1099], ["Ta", "1a", 0.8482, 0.9567, 0.3596], ["O", "1a", 0.004, 0.6796, 0.1099], ["O", "1a", 0.0535, 0.5185, 0.796], ["O", "1a", 0.0815, 0.0699, 0.2971], ["O", "1a", 0.0965, 0.6712, 0.9241], ["O", "1a", 0.1481, 0.7036, 0.4169], ["O", "1a", 0.1602, 0.061, 0.5296], ["O", "1a", 0.1858, 0.4721, 0.5815], ["O", "1a", 0.2167, 0.1076, 0.6906], ["O", "1a", 0.2324, 0.1551, 0.9129], ["O", "1a", 0.4445, 0.6447, 0.8031], ["O", "1a", 0.4839, 0.8052, 0.0295], ["O", "1a", 0.5164, 0.0378, 0.1381], ["O", "1a", 0.5402, 0.5542, 0.1903], ["O", "1a", 0.5434, 0.2004, 0.3057], ["O", "1a", 0.5893, 0.1205, 0.7991], ["O", "1a", 0.6265, 0.2902, 0.925], ["O", "1a", 0.6256, 0.8415, 0.4226], ["O", "1a", 0.6985, 0.5753, 0.6103], ["O", "1a", 0.7523, 0.239, 0.4221], ["O", "1a", 0.8009, 0.0872, 0.6374], ["O", "1a", 0.8986, 0.3212, 0.0817], ["O", "1a", 0.9287, 0.6892, 0.2947]], "relaxed_in": "r²SCAN", "starting_structure": "a guess, made by putting other elements into another crystal's structure, and relaxing or resizing it with learned potentials"}, "values": {"filled_shells": {"Ta 5d": {"electrons_per_atom": 2.4, "centre_eV": -3.13, "lower_mark_eV": -3.6, "upper_mark_eV": -2.6}, "O 2p": {"electrons_per_atom": 5.2, "centre_eV": -1.68, "lower_mark_eV": -3.3, "upper_mark_eV": -0.4}}, "shares_within_0.3_eV_of_the_valence_band_top_percent": {"O 2p": 94, "Sr 4d": 3, "the rest": 2}, "shares_within_0.3_eV_of_the_conduction_band_bottom_percent": {"Sr 4d": 28, "Ta 5d": 22, "O 2p": 8, "the rest": 43}, "shares_of_the_highest_filled_state_percent": {"O 2p": 95, "Sr 4d": 3, "the rest": 2}, "shares_of_the_lowest_empty_state_percent": {"Sr 4d": 24, "Ta 5d": 15, "O 2p": 4, "the rest": 57}}, "ground_state": {"method": "r²SCAN", "program": "our DFT code", "energy_above_hull_meV_per_atom": 0, "magnetic_order": "none"}, "notes_on_the_results": {"notes": ["The rest of the states lies in shells that aren't named, such as most elements' outer s, or in no orbital, as between the atoms. At the conduction-band bottom it is so large that the named shells are a poor description. Most metals' empty p shells aren't projected on, so their neighbours' counts and shares take in part of that weight."]}, "run_times": {"this_property": ["Our DFT code, r²SCAN single point with density of states, 2 runs (38 atoms, 75 k-points, 363-point k-mesh for the density of states): 6.2 to 6.8 min each on 16 vCPUs (AMD EPYC).", "Of these, the runs added for the analysis of the shells (methods run: r²SCAN) used 99 vCPU-minutes.", "Of these, the runs added for the analysis of the band edges (methods run: r²SCAN) used 1.8 vCPU-hours.", "A calculation may also rest on runs that weren't added for it."]}}